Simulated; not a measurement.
{"subject": "Diffusion of C along the coincidence interface of Rh(111) with N-terminated wurtzite AlN(000-1)", "series": ["Solutes and the host's own atoms diffusing along the coincidence interface of Rh(111) with N-terminated wurtzite AlN(000-1), in which the moving element changes", "Diffusion of C along interfaces of Rh (fcc), in which the liner or cap changes"], "method": "Plane-wave PAW r²SCAN, at a cutoff of 510 eV, with no spin–orbit coupling, zero-point energy, tunnelling or entropy. The periodic cell has 156 sites and one defect, 9.3 Å from its images. Its size is fixed, as are the atoms at its second interface, 15.3 Å away through the Rh and 10.3 Å on the other side. The perfect crystal's cell has 108 sites, and meshes that are about as dense. A learned potential proposed the defect's forms and the hops between them, some of several atoms at once, from 4.5 Å into the Rh, where heights are negative, to 1.0 Å beyond the interface. The guest wasn't tried on the sites of the AlN or inside that, where it may lie lower. An optimiser of ours then relaxed on r²SCAN's forces the forms that might be lowest, and the forms and saddles of the lowest routes, aiming at 0.03 eV/Å, on 6 k-points and with a Gaussian smearing of 0.25 eV. Those runs had no spin. Hops in which atoms pass from site to site in a ring round the cell were left out. Each relaxed hop was traced from end to end, in steps that move no atom by more than about 1 Å, so a short one may have no points but its ends and its top. No frequencies were calculated. Each energy is a single point on 30 k-points, with a search for lower electronic states, extrapolated from a smearing of 0.15 eV. There the program solves a few k-points and interpolates to the rest, and the search's trials take a coarser mesh. The other methods are such single points on r²SCAN's deciding structures, on 30 k-points, scaled to their own volume of Rh: PBEsol (480 eV, lengths × 0.9943) and RPBE (480 eV, lengths × 1.0142). Lengths, charges and moments are r²SCAN's. A route is a chain of hops that carries C on without end, at least partly along the named direction, and its migration barrier is its highest point over that defect's lowest form. Each activation energy counts from the lowest state in its own cell, so where the interface binds the mover it can have a higher one than the crystal and still carry more. An activation energy adds the cost of forming that defect from the lowest state of C in the same cell, with the host's atoms taken from or given to the perfect crystal. C was made to travel only as an interstitial.", "known_errors": "In random cases without a gap, a second search, twice as hard and on another potential, changed the easiest direction's value by 0.03 eV on average (2% of the mean value), and by over 0.1 eV in 4 of 32, and the other direction's by 0.02 eV on average (1% of the mean value), and by over 0.1 eV in 3 of 32. In tests, mostly of metals' grain boundaries, a new search in a cell of about twice the area changed the easiest direction's value by 0.15 eV on average (8% of the mean value), and by over 0.1 eV in 7 of 12, and the other direction's by 0.13 eV on average (6% of the mean value), and by over 0.1 eV in 3 of 11. One ordered boundary or interface at 0 K isn't a real one, which is more disordered and has many routes.", "lab_check": "This sort missed its lab check, of activation energies along wires' interfaces. Differences between liners or caps were off by 0.39 eV, or 128% of their measured size. Real liners and caps are often amorphous, and ours are crystals.", "clean_interface": {"method": "r²SCAN", "surface_cells_of_wire_and_partner": [4, 3], "angle_between_their_shortest_lattice_vectors_deg": 30.0, "wire_strain_percent": 0, "partner_principal_strains_percent": [-0.1, -0.1], "wire_thickness_A": 15.3, "partner_thickness_A": 10.3, "wire_atoms_in_a_full_layer": 12, "wire_atoms_added_at_the_interface": 0, "wires_outer_layers": [{"atoms": 12, "spacing_from_the_partners_first_layer_A": 2.05}], "pairs_across_the_interface": {"Rh-Al": {"shortest_A": 2.76, "within_3.16_A": {"pairs_per_nm2": 12.0, "mean_A": 2.76}}, "Rh-N": {"shortest_A": 2.16, "within_2.56_A": {"pairs_per_nm2": 12.0, "mean_A": 2.16}}}, "work_of_separation_J_m2": 3.17, "work_of_parting_one_layer_within_the_wire_J_m2": 4.23, "found_by": "learned potentials' searches over translations and the number of the wire's atoms, with the lowest forms relaxed in r²SCAN. The orientation and termination were chosen, and the interface was kept sharp."}, "in_the_perfect_crystal": [{"defect": "C on a site", "searched": {"PET-MAD": {"starts": 5, "forms": 1}, "r²SCAN": {"forms": 1}}, "forms": [{"form": "A", "C": {"neighbours_A": {"Rh": [1.96, 1.96, 1.96, 1.96, 2.0]}, "next_atom_beyond_those_A": 3.29, "Voronoi_volume_A3": 10.8, "from_the_nearest_Rh_site_A": 1.86, "Bader_charge_e": -0.52}, "over_the_lowest_form_eV": {"r²SCAN": 0.0}}], "lowest_form_over_the_lowest_state_of_C_here_eV": {"r²SCAN": 1.31, "PBEsol": 1.56, "RPBE": 1.27}}, {"defect": "C as an interstitial", "searched": {"PET-MAD": {"starts": 23, "forms": 2, "paths": 8}, "r²SCAN": {"forms": 2, "paths": 1}}, "forms": [{"form": "A", "C": {"neighbours_A": {"Rh": [2.0, 2.0, 2.0, 2.0, 2.0, 2.0]}, "next_atom_beyond_those_A": 3.34, "Voronoi_volume_A3": 8.0, "Bader_charge_e": -0.59}, "over_the_lowest_form_eV": {"r²SCAN": 0.0}}, {"form": "B", "C": {"neighbours_A": {"Rh": [1.86, 1.86, 1.86, 1.86]}, "next_atom_beyond_those_A": 3.18, "Voronoi_volume_A3": 9.7, "Bader_charge_e": -0.39}, "over_the_lowest_form_eV": {"r²SCAN": 1.24}}], "lowest_form_over_the_lowest_state_of_C_here_eV": {"r²SCAN": 0.0, "PBEsol": 0.0, "RPBE": 0.0}, "main_hops": [{"hop": 1, "between_forms": ["A", "B"], "atoms_that_move_A": [["C", 1.64]], "C_at_the_top": {"neighbours_A": {"Rh": [1.82, 1.82, 1.82]}, "next_atom_beyond_those_A": 2.25, "Voronoi_volume_A3": 9.2, "Bader_charge_e": -0.42}, "top_over_its_two_ends_eV": {"r²SCAN": [1.61, 0.37]}, "top_over_the_lowest_form_eV": {"r²SCAN": 1.61}}], "lowest_route_in_any_direction": {"hops_in_a_repeat": 2, "repeat_A": 2.69, "highest_hop": 1, "migration_barrier_eV": {"r²SCAN": 1.61, "PBEsol": 1.82, "RPBE": 1.54}}}], "at_the_interface": [{"defect": "C on a site", "searched": {"PET-MAD": {"starts": 20, "forms": 7}, "r²SCAN": {"forms": 2}}, "forms": [{"form": "A", "C": {"height_A": -2.02, "neighbours_A": {"Rh": [1.88, 1.96, 2.0, 2.01, 2.01]}, "next_atom_beyond_those_A": 3.19, "Voronoi_volume_A3": 10.5, "from_the_nearest_Rh_site_A": 1.7, "Bader_charge_e": -0.51}, "over_the_lowest_form_eV": {"r²SCAN": 0.0}}]}, {"defect": "C as an interstitial", "searched": {"PET-MAD": {"starts": 82, "forms": 13, "paths": 113}, "r²SCAN": {"forms": 7, "paths": 4, "further_tops_looked_at": 2}}, "forms": [{"form": "A", "C": {"height_A": -0.06, "neighbours_A": {"N": [1.36]}, "next_atom_beyond_those_A": 1.89, "Voronoi_volume_A3": 8.5, "Bader_charge_e": 0.12}, "over_the_lowest_form_eV": {"r²SCAN": 0.0}}, {"form": "B", "C": {"height_A": -2.04, "neighbours_A": {"Rh": [1.96, 1.97, 2.0, 2.01, 2.02, 2.05]}, "next_atom_beyond_those_A": 3.18, "Voronoi_volume_A3": 8.0, "Bader_charge_e": -0.58}, "over_the_lowest_form_eV": {"r²SCAN": 0.29}}, {"form": "C", "C": {"height_A": -1.63, "neighbours_A": {"Rh": [1.84, 1.88, 1.88, 1.88]}, "next_atom_beyond_those_A": 3.11, "Voronoi_volume_A3": 9.7, "Bader_charge_e": -0.38}, "over_the_lowest_form_eV": {"r²SCAN": 0.85}}, {"form": "D", "C": {"height_A": -2.22, "neighbours_A": {"Rh": [1.83, 1.92, 1.92, 1.92]}, "next_atom_beyond_those_A": 2.88, "Voronoi_volume_A3": 9.7, "Bader_charge_e": -0.39}, "atoms_between_sites": ["C", "Rh"], "over_the_lowest_form_eV": {"r²SCAN": 1.05}}], "lowest_form_over_the_lowest_state_of_C_here_eV": {"r²SCAN": 0.0, "PBEsol": 0.0, "RPBE": 0.0}, "main_hops": [{"hop": 1, "between_forms": ["B", "C"], "atoms_that_move_A": [["C", 1.62]], "C_at_the_top": {"height_A": -1.73, "neighbours_A": {"Rh": [1.84, 1.84, 1.85]}, "next_atom_beyond_those_A": 2.31, "Voronoi_volume_A3": 9.3, "Bader_charge_e": -0.44}, "top_over_its_two_ends_eV": {"r²SCAN": [0.98, 0.42]}, "top_over_the_lowest_form_eV": {"r²SCAN": 1.27}}, {"hop": 2, "between_forms": ["B", "D"], "atoms_that_move_A": [["C", 1.54]], "C_at_the_top": {"height_A": -2.07, "neighbours_A": {"Rh": [1.82, 1.88, 1.88]}, "next_atom_beyond_those_A": 2.34, "Voronoi_volume_A3": 9.4, "Bader_charge_e": -0.44}, "top_over_its_two_ends_eV": {"r²SCAN": [1.02, 0.26]}, "top_over_the_lowest_form_eV": {"r²SCAN": 1.3}}], "lowest_route_along_[-101]": {"hops_in_a_repeat": 4, "repeat_A": {"[-101]": 5.37, "[1-21]": 0.0}, "highest_hop": 2, "migration_barrier_eV": {"r²SCAN": 1.3, "PBEsol": 1.4, "RPBE": 1.31}}, "lowest_route_along_[1-21]": {"hops_in_a_repeat": 4, "repeat_A": {"[-101]": 2.69, "[1-21]": 4.65}, "highest_hop": 2, "migration_barrier_eV": {"r²SCAN": 1.3, "PBEsol": 1.4, "RPBE": 1.31}}}], "result": {"in the perfect crystal": {"carried_in_r²SCAN_by": "C as an interstitial", "activation_energy_eV": {"r²SCAN": 1.61, "PBEsol": 1.82, "RPBE": 1.54}}, "along [-101]": {"carried_in_r²SCAN_by": "C as an interstitial", "activation_energy_eV": {"r²SCAN": 1.3, "PBEsol": 1.4, "RPBE": 1.31}}, "along [1-21]": {"carried_in_r²SCAN_by": "C as an interstitial", "activation_energy_eV": {"r²SCAN": 1.3, "PBEsol": 1.4, "RPBE": 1.31}}, "segregation_energy_eV_negative_if_bound": {"r²SCAN": -0.43, "PBEsol": -0.28, "RPBE": -0.4}, "easiest_top_over_the_lowest_state_in_the_perfect_crystal_eV": {"r²SCAN": 0.87, "PBEsol": 1.13, "RPBE": 0.91}, "easiest_direction_less_the_perfect_crystal_eV": {"r²SCAN": -0.31, "PBEsol": -0.42, "RPBE": -0.23}, "agreement": "The methods agree on the sign. In r²SCAN, PBEsol and RPBE the activation energy is lower along the interface. They span 0.19 eV, or 45% of the largest.", "with_the_segregation_energy_counted": {"about": "That difference plus the segregation energy is the change in the activation energy of the flux of C, while it's dilute and in equilibrium with the perfect crystal. A strongly bound one soon fills its sites, and then gains less.", "easiest_direction_less_the_perfect_crystal_eV": {"r²SCAN": -0.74, "PBEsol": -0.69, "RPBE": -0.64}, "agreement": "The methods agree on the sign. In r²SCAN, PBEsol and RPBE that flux has a lower activation energy along the interface. They span 0.10 eV, or 14% of the largest."}, "log10_rates": {"about": "The common logarithm of (kT/h) exp(−E/kT), per second, with that activation energy as E. The prefactor is assumed, and entropies and correlation are left out, so it may be off by a few powers of ten.", "at_100_C": {"easiest direction": {"r²SCAN": -4.7, "PBEsol": -6.0, "RPBE": -4.8, "spread": 1.3}, "perfect crystal": {"r²SCAN": -8.9, "PBEsol": -11.7, "RPBE": -7.9, "spread": 3.8}}, "at_400_C": {"easiest direction": {"r²SCAN": 3.4, "PBEsol": 2.7, "RPBE": 3.3, "spread": 0.7}, "perfect crystal": {"r²SCAN": 1.1, "PBEsol": -0.5, "RPBE": 1.6, "spread": 2.1}}}}, "structures": {"of": "C as an interstitial, at the interface, relaxed in r²SCAN", "cell_A": [[8.0621, 4.6546, 0.0], [-8.0621, 4.6546, 0.0], [0.0, 0.0, 25.6194]], "interface_at_z_A": 12.81, "symbols": "Rh Rh Rh Rh N N N Al Al Al Rh Rh Rh Rh N N N Al Al Al Rh Rh Rh Rh N N N Al Al Al Rh Rh Rh Rh Rh Rh Rh Rh Rh Rh Rh Rh Rh Rh Rh Rh Rh Rh Rh Rh Rh Rh Rh Rh N N N Al Al Al N N N Al Al Al N N N Al Al Al Rh Rh Rh Rh Rh Rh Rh Rh Rh Rh Rh Rh Rh Rh Rh Rh Rh Rh Rh Rh Rh Rh Rh Rh N N N Al Al Al N N N Al Al Al N N N Al Al Al Rh Rh Rh Rh Rh Rh Rh Rh Rh Rh Rh Rh Rh Rh Rh Rh Rh Rh Rh Rh Rh Rh Rh Rh N N N Al Al Al N N N Al Al Al N N N Al Al Al C", "lowest_form_A": [[0.9, 3.1, 24.29], [2.24, 0.77, 24.29], [4.92, 0.77, 24.29], [3.58, 3.1, 24.24], [1.8, 0.0, 21.26], [4.48, 1.54, 21.26], [1.78, 3.1, 21.26], [-0.02, 3.1, 21.89], [2.7, 4.63, 21.89], [2.7, 1.57, 21.89], [-1.79, 7.76, 24.29], [-0.45, 5.42, 24.29], [2.24, 5.43, 24.29], [0.9, 7.75, 24.24], [-0.89, 4.66, 21.26], [1.8, 6.2, 21.26], [-0.9, 7.75, 21.26], [-2.71, 7.75, 21.89], [0.01, 9.29, 21.89], [0.01, 6.22, 21.89], [3.59, 7.76, 24.29], [4.93, 5.42, 24.29], [7.61, 5.43, 24.29], [6.27, 7.75, 24.24], [4.48, 4.66, 21.26], [7.17, 6.2, 21.26], [4.47, 7.75, 21.26], [2.67, 7.75, 21.89], [5.39, 9.29, 21.89], [5.39, 6.22, 21.89], [2.23, 2.3, 0.83], [0.87, 4.64, 0.85], [-1.84, 4.64, 0.83], [-0.46, 2.34, 0.83], [3.54, 1.54, 3.01], [2.19, 3.86, 3.01], [-0.5, 3.87, 3.02], [0.85, 1.54, 3.01], [-0.51, 0.76, 5.21], [3.52, 3.08, 5.2], [0.83, 3.08, 5.2], [2.17, 0.76, 5.21], [-1.87, 4.63, 7.38], [-0.53, 2.3, 7.39], [2.15, 2.31, 7.39], [0.82, 4.64, 7.4], [-0.53, 3.87, 9.56], [0.79, 1.53, 9.62], [3.5, 1.5, 9.58], [2.13, 3.83, 9.56], [0.69, 3.08, 11.82], [2.18, 0.83, 11.81], [-0.54, 0.67, 11.9], [3.46, 3.05, 11.67], [0.12, 3.13, 13.89], [0.06, 0.02, 13.9], [2.73, 1.54, 13.83], [-0.83, 4.66, 14.38], [4.54, 1.57, 14.36], [1.89, 3.13, 14.38], [-0.85, 4.66, 16.29], [4.53, 1.56, 16.28], [1.86, 3.12, 16.3], [0.08, 3.14, 16.91], [2.74, 4.67, 16.89], [2.74, 1.56, 16.88], [0.04, 3.12, 18.8], [2.72, 4.66, 18.78], [2.72, 1.55, 18.78], [-0.87, 4.66, 19.37], [4.51, 1.55, 19.37], [1.82, 3.11, 19.37], [-0.46, 6.96, 0.83], [-1.82, 9.3, 0.85], [-4.52, 9.3, 0.83], [-3.15, 6.99, 0.83], [0.86, 6.19, 3.01], [-0.5, 8.51, 3.01], [-3.18, 8.52, 3.01], [-1.84, 6.19, 3.01], [-3.2, 5.41, 5.2], [0.83, 7.74, 5.2], [-1.86, 7.73, 5.2], [-0.52, 5.41, 5.2], [-4.56, 9.28, 7.36], [-3.22, 6.94, 7.38], [-0.54, 6.96, 7.39], [-1.87, 9.28, 7.39], [-3.23, 8.46, 9.49], [-1.88, 6.16, 9.6], [0.82, 6.17, 9.59], [-0.57, 8.49, 9.59], [-2.02, 7.7, 11.8], [-0.5, 5.5, 11.78], [-3.2, 5.32, 11.78], [0.76, 7.72, 11.69], [-2.6, 7.78, 13.86], [-2.63, 4.68, 13.82], [0.04, 6.21, 13.82], [-3.53, 9.28, 14.42], [1.84, 6.22, 14.38], [-0.83, 7.76, 14.39], [-3.53, 9.32, 16.3], [1.84, 6.22, 16.29], [-0.84, 7.76, 16.3], [-2.64, 7.76, 16.88], [0.07, 9.3, 16.91], [0.05, 6.21, 16.88], [-2.66, 7.76, 18.78], [0.04, 9.3, 18.8], [0.03, 6.21, 18.78], [-3.55, 9.31, 19.37], [1.82, 6.21, 19.37], [-0.87, 7.76, 19.37], [4.92, 6.96, 0.83], [3.56, 9.3, 0.85], [0.85, 9.3, 0.83], [2.22, 6.99, 0.83], [6.23, 6.19, 3.02], [4.88, 8.51, 3.01], [2.19, 8.52, 3.01], [3.54, 6.19, 3.01], [2.17, 5.41, 5.2], [6.21, 7.74, 5.2], [3.51, 7.74, 5.2], [4.86, 5.41, 5.2], [0.81, 9.29, 7.4], [2.14, 6.96, 7.38], [4.84, 6.96, 7.37], [3.49, 9.29, 7.4], [2.11, 8.54, 9.6], [3.45, 6.22, 9.51], [6.2, 6.18, 9.54], [4.8, 8.48, 9.55], [3.35, 7.73, 11.81], [4.7, 5.34, 11.54], [2.17, 5.31, 11.79], [6.12, 7.78, 11.68], [2.8, 7.75, 13.87], [2.76, 4.7, 13.82], [5.55, 6.23, 14.06], [1.87, 9.29, 14.38], [7.4, 6.24, 14.55], [4.54, 7.83, 14.45], [1.85, 9.3, 16.3], [7.25, 6.22, 16.39], [4.54, 7.77, 16.33], [2.74, 7.76, 16.89], [5.43, 9.33, 16.89], [5.44, 6.21, 16.91], [2.72, 7.76, 18.78], [5.41, 9.32, 18.78], [5.41, 6.21, 18.79], [1.82, 9.31, 19.37], [7.2, 6.21, 19.37], [4.5, 7.76, 19.37], [-2.16, 1.52, 12.75]], "top_of_the_easiest_route_A": [[0.9, 3.1, 24.29], [2.24, 0.77, 24.29], [4.92, 0.77, 24.29], [3.58, 3.1, 24.24], [1.8, 0.0, 21.26], [4.48, 1.54, 21.26], [1.78, 3.1, 21.26], [-0.02, 3.1, 21.89], [2.7, 4.63, 21.89], [2.7, 1.57, 21.89], [-1.79, 7.76, 24.29], [-0.45, 5.42, 24.29], [2.24, 5.43, 24.29], [0.9, 7.75, 24.24], [-0.89, 4.66, 21.26], [1.8, 6.2, 21.26], [-0.9, 7.75, 21.26], [-2.71, 7.75, 21.89], [0.01, 9.29, 21.89], [0.01, 6.22, 21.89], [3.59, 7.76, 24.29], [4.93, 5.42, 24.29], [7.61, 5.43, 24.29], [6.27, 7.75, 24.24], [4.48, 4.66, 21.26], [7.17, 6.2, 21.26], [4.47, 7.75, 21.26], [2.67, 7.75, 21.89], [5.39, 9.29, 21.89], [5.39, 6.22, 21.89], [2.25, 2.31, 0.84], [0.89, 4.66, 0.85], [-1.81, 4.65, 0.84], [-0.44, 2.35, 0.84], [3.59, 1.56, 3.02], [2.23, 3.88, 3.02], [-0.46, 3.89, 3.02], [0.89, 1.56, 3.01], [-0.46, 0.79, 5.21], [3.58, 3.11, 5.21], [0.89, 3.11, 5.2], [2.22, 0.79, 5.2], [-1.79, 4.68, 7.37], [-0.46, 2.34, 7.4], [2.22, 2.35, 7.4], [0.91, 4.69, 7.37], [-0.38, 3.92, 9.56], [0.89, 1.54, 9.62], [3.59, 1.56, 9.57], [2.23, 3.87, 9.58], [0.79, 3.07, 11.8], [2.29, 0.84, 11.8], [-0.39, 0.65, 11.84], [3.57, 3.08, 11.69], [-0.0, 3.07, 13.88], [0.0, -0.02, 13.86], [2.68, 1.5, 13.83], [-0.88, 4.65, 14.44], [4.47, 1.54, 14.37], [1.81, 3.08, 14.36], [-0.9, 4.63, 16.33], [4.48, 1.54, 16.28], [1.8, 3.08, 16.28], [0.01, 3.09, 16.9], [2.69, 4.64, 16.87], [2.69, 1.53, 16.87], [0.0, 3.09, 18.79], [2.69, 4.64, 18.77], [2.69, 1.54, 18.77], [-0.89, 4.65, 19.37], [4.48, 1.54, 19.37], [1.79, 3.09, 19.37], [-0.44, 6.97, 0.84], [-1.79, 9.31, 0.85], [-4.5, 9.31, 0.84], [-3.13, 7.0, 0.84], [0.9, 6.21, 3.02], [-0.45, 8.53, 3.02], [-3.14, 8.54, 3.02], [-1.8, 6.22, 3.01], [-3.14, 5.44, 5.2], [0.89, 7.77, 5.21], [-1.8, 7.77, 5.22], [-0.45, 5.44, 5.2], [-4.47, 9.32, 7.4], [-3.15, 6.99, 7.4], [-0.46, 7.0, 7.4], [-1.8, 9.32, 7.42], [-3.15, 8.56, 9.59], [-1.8, 6.24, 9.6], [0.93, 6.22, 9.58], [-0.48, 8.52, 9.61], [-1.92, 7.73, 11.82], [-0.39, 5.53, 11.83], [-3.07, 5.3, 11.79], [0.89, 7.74, 11.68], [-2.66, 7.73, 13.84], [-2.69, 4.63, 13.89], [-0.01, 6.16, 13.86], [-3.58, 9.28, 14.37], [1.79, 6.19, 14.39], [-0.88, 7.73, 14.39], [-3.58, 9.29, 16.28], [1.79, 6.19, 16.3], [-0.88, 7.74, 16.3], [-2.68, 7.74, 16.87], [0.01, 9.28, 16.9], [0.0, 6.19, 16.89], [-2.69, 7.74, 18.77], [0.0, 9.29, 18.79], [0.0, 6.2, 18.78], [-3.58, 9.3, 19.37], [1.8, 6.19, 19.37], [-0.9, 7.74, 19.37], [4.94, 6.97, 0.84], [3.58, 9.31, 0.85], [0.87, 9.31, 0.84], [2.24, 7.0, 0.84], [6.27, 6.21, 3.02], [4.92, 8.53, 3.02], [2.23, 8.54, 3.01], [3.58, 6.21, 3.01], [2.24, 5.44, 5.2], [6.26, 7.77, 5.21], [3.58, 7.77, 5.2], [4.92, 5.44, 5.21], [0.88, 9.32, 7.4], [2.24, 7.0, 7.4], [4.91, 7.0, 7.39], [3.55, 9.35, 7.36], [2.2, 8.57, 9.59], [3.57, 6.19, 9.62], [6.28, 6.22, 9.62], [4.81, 8.52, 9.53], [3.45, 7.72, 11.83], [4.93, 5.44, 11.79], [2.28, 5.3, 11.81], [6.22, 7.6, 12.42], [2.71, 7.73, 13.87], [2.68, 4.66, 13.84], [5.39, 6.18, 13.9], [1.8, 9.27, 14.39], [7.2, 6.14, 14.47], [4.44, 7.74, 14.46], [1.79, 9.28, 16.3], [7.17, 6.18, 16.34], [4.48, 7.74, 16.34], [2.68, 7.74, 16.9], [5.37, 9.3, 16.89], [5.37, 6.18, 16.9], [2.69, 7.74, 18.79], [5.38, 9.3, 18.79], [5.38, 6.19, 18.79], [1.8, 9.3, 19.37], [7.17, 6.19, 19.37], [4.48, 7.75, 19.37], [-1.82, 3.63, 10.74]]}, "run_times": ["search for forms and paths on the learned potential PET-MAD, 15 runs (108 to 157 atoms): 2 to 357 s each on 8 vCPUs (AMD EPYC, Intel Xeon).", "search for forms and paths on the learned potential PET-MAD (157 atoms): 1,316 s on 16 vCPUs (AMD EPYC).", "r²SCAN relaxations of forms, paths and saddles in the DFT code, 18 runs (108 to 157 atoms): 247 to 3,417 s each on 8 vCPUs (Intel Xeon).", "r²SCAN single point, with a search for lower electronic states, in the DFT code, 8 runs (108 to 157 atoms): 38 to 59 s each on one H100.", "PBEsol stresses of the perfect crystal, for its lattice, in the DFT code (1 atoms): 6 s on 16 vCPUs (AMD EPYC).", "PBEsol single point, with a search for lower electronic states, in the DFT code, 2 runs (108 to 156 atoms): 155 to 410 s each on 16 vCPUs (AMD EPYC, AMD EPYC 9R45).", "RPBE stresses of the perfect crystal, for its lattice, in the DFT code (1 atoms): 5 s on 16 vCPUs (AMD EPYC).", "RPBE single point, with a search for lower electronic states, in the DFT code, 2 runs (108 to 156 atoms): 311 to 662 s each on 16 vCPUs (AMD EPYC).", "PBEsol single point, with a search for lower electronic states, in the DFT code, 5 runs (109 to 157 atoms): 23 to 38 s each on one H100.", "RPBE single point, with a search for lower electronic states, in the DFT code, 5 runs (109 to 157 atoms): 25 to 32 s each on one H100.", "r²SCAN single point, with a search for lower electronic states, in the DFT code (156 atoms): 51 s on one H200.", "PBEsol single point, with a search for lower electronic states, in the DFT code, 2 runs (108 to 156 atoms): 21 to 25 s each on one H200.", "RPBE single point, with a search for lower electronic states, in the DFT code, 2 runs (108 to 156 atoms): 22 to 27 s each on one H200.", "r²SCAN single point, with a search for lower electronic states, in the DFT code, 4 runs (108 to 109 atoms): 309 to 710 s each on 16 vCPUs (Intel Xeon)."]}